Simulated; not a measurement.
{"material": "R-3m RbNdO₂(10-14) on P4₂/mnm TiO₂(110)", "family": "junctions of semiconductors and insulators", "design": {"substrate": "TiO2", "film": "RbNdO2", "fit": 1}, "method": "One abrupt interface between two stoichiometric slabs in vacuum, at 0 K, with the film strained to the substrate. Indices are on the axes of each space group's standard setting. Each crystal was relaxed beforehand in r²SCAN+rVV10 in VASP. The learned potential PET-MAD ranked its faces and endings, and with D3 chose the arrangement, and but for magnetic metals and some other magnets set the film's thinning and inner displacements and each slab's far face, which DFT holds as they are. r²SCAN+rVV10 in our DFT code (PAW, 480 eV, dipole correction) relaxed up to 6 Å on each side of the interface, and the same atoms of each slab alone, for up to three pairs of endings. The values are those of the pair with the highest work of separation less the cost of its two cuts, which is the potential's less what the bare slabs gain in DFT. Band edges are those of the unstrained bulk crystals in HSE06, plus any spin–orbit shift from r²SCAN in VASP, lined up by the atoms' potentials in each slab's middle, and followed to the interface along any field there.", "check_against_measurements": {"summary": "The valence offsets were compared with published measurements on 103 pairs, whatever face was measured, and the conduction offsets on 40, many of them derived from measured gaps. They were 0.91 and 0.93 eV off (root mean square). Half of the valence offsets were within 0.38 eV, but 19 missed by over 1 eV, and the worst by 3.9 eV. Sorted afterwards, those with a face that is said to be made neutral by a partly filled plane, or with a warning of a field, did no better than predicting no change, and those with a gap of over 6 eV were about 1.2 eV off. The work and the dipole are unchecked. About a fifth of the library was added after this comparison: most of its magnets, ordered alloys and semimetals, every crystal of over 24 atoms, and those with Pr, Nd or a noble gas.", "properties": {"valence offset": {"bar": "missed, with a mean error in a change of 0.92 eV, against a bar of 0.35 and 1.76 for predicting no change", "least_change_taken_as_resolved": "0.95 eV"}, "conduction offset": {"bar": "missed, with a mean error in a change of 0.70 eV, against a bar of 0.35 and 1.42 for predicting no change", "least_change_taken_as_resolved": "0.95 eV"}}}, "warnings": ["The 4f electrons of Nd are held in the core, as for a trivalent atom, by pslibrary's PAW files with an added f projector that was set by agreement with VASP.", "In real RbNdO₂, 4f levels can lie inside this gap, which may then be narrower by half an eV or more, and neither code has them.", "Nothing tests how far the two crystals would react in time, or whether this interface could be grown. Other faces, endings or oxygen contents can give very different values."], "substrate": {"formula": "TiO2", "space_group": "P4_2/mnm", "lattice_lengths_A": [4.587, 4.587, 2.957], "face": "(110)", "cells_in_the_ending": 1, "outer_planes_before_relaxing": "O, Ti₂O₂ at 1.3 Å, O at 2.5 Å", "on_the_relaxed_bare_face": "each element's outermost atom lies at a depth of 0.0 Å for O and 1.1 Å for Ti", "hse06_gap_eV": 3.37, "r2scan_rvv10_gap_without_spin_orbit_coupling_eV": 2.21, "spin_orbit_coupling_included": false, "bare_ionisation_energy_eV": 8.07, "bare_electron_affinity_eV": 4.69}, "film": {"formula": "RbNdO2", "space_group": "R-3m", "lattice_lengths_A": [3.634, 3.634, 19.558], "face": "(10-14)", "cells_in_the_ending": 1, "outer_planes_before_relaxing": "RbNdO, O at 0.5 Å, RbNdO at 2.8 Å", "on_the_relaxed_bare_face": "each element's outermost atom lies at a depth of 0.0 Å for Rb, 0.2 Å for O and 0.3 Å for Nd", "note": "The lattice lengths are the unstrained crystal's, and the bare levels the strained film's.", "hse06_gap_eV": 4.79, "r2scan_rvv10_gap_without_spin_orbit_coupling_eV": 3.8, "spin_orbit_coupling_included": true, "bare_ionisation_energy_eV": 4.88, "bare_electron_affinity_eV": 0.09}, "fit": "2 cells of RbNdO₂(10-14) on 3 of TiO₂(110), with [1-210] along [1-11], in 57.6 Å² and 164 atoms; the film is strained by +4.2% and −2.0% in the plane and −0.9% along its normal", "values": {"valence_offset_eV": 0.27, "conduction_offset_eV": 1.68, "work_of_separation_J_per_m2": 1.21, "shortest_distance_across_A": 1.75, "interface_dipole_eV": -2.92, "alignment": "staggered (type II), with the lower conduction edge in TiO₂ and the higher valence edge in RbNdO₂"}, "standard_errors": {}, "definitions": {"valence_offset_eV": "The film's valence edge less the substrate's.", "conduction_offset_eV": "The film's conduction edge less the substrate's.", "work_of_separation_J_per_m2": "The energy to part the interface into two relaxed slabs, with the film still strained.", "shortest_distance_across_A": "The shortest distance between an atom of the substrate and one of the film.", "interface_dipole_eV": "How far joining raises the film's levels against the substrate's, from where a common vacuum level puts them."}, "search": ["the learned potential PET-MAD, with D3's dispersion, relaxed 32 placings, and has a work of separation of 0.94 J/m² for this one", "TiO₂ ends, before relaxing and in one cell of its face, in O, Ti₂O₂ at 1.3 Å, O at 2.5 Å", "RbNdO₂ ends, before relaxing and in one cell of its face, in RbNdO, O at 0.5 Å, RbNdO at 2.8 Å", "the potential has no spin, and was given La in place of Nd"], "other_endings": [], "bonding": "shortest distance across 1.75 Å (O–Ti, the film's atom first); contacts within 1.17 times their covalent radii and 0.7 Å of both atoms' shortest: O–Ti 1.7 per nm² at 1.75 Å, Nd–O 3.5 per nm² at 2.57–2.83 Å, Rb–O 8.7 per nm² at 2.68–3.28 Å, Rb–Ti 1.7 per nm² at 3.38 Å", "structure": {"cell_A": [[2.957, 6.488, 0.0], [-5.915, 6.488, 0.0], [0.0, 0.0, 50.4]], "symbols": "O Ti Ti O O O O Ti Ti O O O O Ti Ti O O O O Ti Ti O O O O Ti Ti O O O O Ti Ti O O O O Ti Ti O O O O Ti Ti O O O O Ti Ti O O O O Ti Ti O O O O Ti Ti O O O O Ti Ti O O O O Ti Ti O O O O Ti Ti O O O O Ti Ti O O O O Ti Ti O O O O Ti Ti O O O O Ti Ti O O O O Rb Nd O O Rb Nd O O Rb Nd O O Rb Nd O O Rb Nd O O Rb Nd O O Rb Nd O O Rb Nd O O Rb Nd O O Rb Nd O O Rb Nd O O Rb Nd O O Rb Nd O O Rb Nd O", "substrate_atoms": 108, "positions_from_the_learned_potential_A": [[-2.95, 6.48, 6.59], [-2.95, 9.73, 8.04], [-1.46, 6.49, 7.65], [-1.47, 8.51, 7.72], [-1.47, 10.95, 7.72], [-2.96, 6.49, 9.13], [-2.96, 9.73, 9.84], [-2.95, 6.49, 10.98], [-1.48, 9.73, 11.2], [-4.44, 5.19, 11.09], [-1.48, 7.79, 11.09], [-2.96, 9.73, 12.37], [-2.96, 6.49, 13.08], [-2.96, 9.73, 14.35], [-1.48, 6.49, 14.35], [-1.48, 8.46, 14.35], [-1.48, 11.0, 14.35], [-2.96, 6.49, 15.62], [-2.96, 9.73, 16.32], [-2.96, 6.49, 17.59], [-1.48, 9.73, 17.59], [-4.44, 5.22, 17.59], [-1.48, 7.76, 17.59], [-2.96, 9.73, 18.86], [-2.96, 6.49, 19.57], [-2.96, 9.8, 20.89], [-1.49, 6.56, 20.72], [-1.48, 8.44, 20.84], [-1.48, 11.03, 20.85], [-2.97, 6.49, 22.13], [-2.96, 9.72, 22.8], [-2.96, 6.44, 23.94], [-1.48, 9.69, 24.21], [-4.47, 5.25, 24.27], [-1.48, 7.68, 24.27], [-2.97, 9.74, 25.35], [-5.9, 6.48, 6.59], [0.0, 3.24, 8.04], [-4.42, 6.49, 7.65], [-4.43, 8.51, 7.72], [1.48, 4.46, 7.72], [0.0, 0.0, 9.13], [0.0, 3.24, 9.84], [-5.9, 6.49, 10.98], [1.48, 3.24, 11.2], [1.48, 5.19, 11.09], [-4.44, 7.79, 11.09], [0.0, 3.24, 12.37], [0.0, 0.0, 13.08], [0.0, 3.24, 14.35], [-4.44, 6.49, 14.35], [-4.44, 8.46, 14.35], [1.48, 4.51, 14.35], [0.0, 0.0, 15.62], [0.0, 3.24, 16.32], [0.0, 0.0, 17.59], [1.48, 3.24, 17.59], [1.48, 5.22, 17.59], [-4.44, 7.76, 17.59], [0.0, 3.24, 18.86], [0.0, 0.0, 19.57], [-0.01, 3.3, 20.87], [-4.43, 6.57, 20.75], [-4.44, 8.44, 20.84], [1.48, 4.55, 20.85], [0.0, 0.02, 22.11], [0.02, 3.23, 22.78], [0.0, 0.04, 23.9], [1.46, 3.27, 24.21], [1.47, 5.28, 24.25], [-4.42, 7.7, 24.3], [-0.01, 3.23, 25.3], [0.01, 6.48, 6.59], [-2.95, 3.24, 8.04], [1.5, 6.49, 7.65], [-1.47, 2.03, 7.72], [-1.47, 4.46, 7.72], [0.0, 6.49, 9.13], [0.0, 9.73, 9.84], [0.01, 6.49, 10.98], [-1.48, 3.24, 11.2], [-1.48, 5.19, 11.09], [1.48, 7.79, 11.09], [-2.96, 3.24, 12.37], [0.0, 6.49, 13.08], [0.0, 9.73, 14.35], [1.48, 6.49, 14.35], [-1.48, 1.97, 14.35], [-1.48, 4.51, 14.35], [0.0, 6.49, 15.62], [0.0, 9.73, 16.32], [0.0, 6.49, 17.59], [-1.48, 3.24, 17.59], [-1.48, 5.22, 17.59], [1.48, 7.76, 17.59], [0.0, 9.73, 18.86], [0.0, 6.49, 19.57], [-2.97, 3.3, 20.87], [1.48, 6.55, 20.71], [-1.48, 1.96, 20.84], [-1.48, 4.54, 20.85], [0.0, 6.49, 22.08], [-0.02, 9.72, 22.78], [-0.01, 6.48, 23.84], [-1.49, 3.23, 24.16], [-1.45, 5.25, 24.21], [1.45, 7.7, 24.24], [-2.95, 3.25, 25.29], [-0.99, 5.23, 43.63], [-2.5, 7.8, 43.81], [-0.35, 2.98, 43.53], [-5.45, 7.15, 43.35], [-0.08, 2.87, 41.18], [-1.57, 5.44, 40.92], [-5.21, 7.04, 40.97], [-1.51, 11.24, 40.72], [-5.06, 7.01, 38.49], [-0.61, 3.03, 38.26], [-2.82, 7.89, 38.25], [-2.06, 5.53, 38.02], [-2.7, 7.92, 35.86], [0.28, 0.7, 35.63], [-1.94, 5.56, 35.63], [0.3, 6.44, 35.4], [-1.81, 5.59, 33.24], [-3.27, 8.09, 33.01], [-1.05, 3.22, 33.0], [-0.29, 0.86, 32.77], [-0.91, 3.15, 30.64], [-2.33, 5.77, 30.19], [-0.15, 0.82, 30.24], [-2.33, 11.54, 30.1], [0.04, 0.69, 27.9], [-1.46, 3.38, 27.66], [-2.11, 11.34, 27.6], [-3.03, 6.01, 27.44], [0.49, 8.47, 43.63], [-3.98, 4.56, 43.81], [1.13, 6.23, 43.53], [-3.97, 10.39, 43.35], [1.4, 6.11, 41.18], [-0.09, 8.69, 40.92], [-3.73, 10.28, 40.97], [-2.99, 7.99, 40.72], [-3.58, 10.26, 38.49], [0.87, 6.28, 38.26], [-1.34, 11.13, 38.25], [-0.58, 8.77, 38.02], [-4.17, 4.68, 35.86], [1.76, 3.94, 35.63], [-0.46, 8.8, 35.63], [-1.18, 3.19, 35.4], [-0.33, 8.83, 33.24], [-1.79, 11.34, 33.01], [0.43, 6.46, 33.0], [1.19, 4.1, 32.77], [0.55, 6.39, 30.64], [-0.91, 8.97, 30.41], [1.35, 4.08, 30.28], [-3.89, 8.26, 30.08], [1.52, 4.05, 28.02], [0.06, 6.64, 27.36], [-3.68, 8.23, 27.56], [-1.56, 9.13, 27.91]], "relaxed_positions_A": [[-2.95, 6.48, 6.59], [-2.95, 9.73, 8.04], [-1.46, 6.49, 7.65], [-1.47, 8.51, 7.72], [-1.47, 10.95, 7.72], [-2.96, 6.49, 9.13], [-2.96, 9.73, 9.84], [-2.95, 6.49, 10.98], [-1.48, 9.73, 11.2], [-4.44, 5.19, 11.09], [-1.48, 7.79, 11.09], [-2.96, 9.73, 12.37], [-2.96, 6.49, 13.08], [-2.96, 9.73, 14.35], [-1.48, 6.49, 14.35], [-1.48, 8.46, 14.35], [-1.48, 11.0, 14.35], [-2.96, 6.49, 15.62], [-2.96, 9.73, 16.32], [-2.96, 6.49, 17.59], [-1.48, 9.73, 17.59], [-4.44, 5.22, 17.59], [-1.48, 7.76, 17.59], [-2.96, 9.73, 18.86], [-2.96, 6.49, 19.57], [-2.95, 9.73, 20.93], [-1.57, 6.45, 20.85], [-1.48, 8.44, 20.84], [-1.48, 11.0, 20.86], [-2.96, 6.47, 22.09], [-2.95, 9.69, 22.84], [-2.98, 6.34, 24.73], [-1.49, 9.62, 24.25], [-4.54, 5.2, 24.39], [-1.45, 7.65, 24.4], [-3.0, 9.7, 25.39], [-5.9, 6.48, 6.59], [0.0, 3.24, 8.04], [-4.42, 6.49, 7.65], [-4.43, 8.51, 7.72], [1.48, 4.46, 7.72], [0.0, 0.0, 9.13], [0.0, 3.24, 9.84], [-5.9, 6.49, 10.98], [1.48, 3.24, 11.2], [1.48, 5.19, 11.09], [-4.44, 7.79, 11.09], [0.0, 3.24, 12.37], [0.0, 0.0, 13.08], [0.0, 3.24, 14.35], [-4.44, 6.49, 14.35], [-4.44, 8.46, 14.35], [1.48, 4.51, 14.35], [0.0, 0.0, 15.62], [0.0, 3.24, 16.32], [0.0, 0.0, 17.59], [1.48, 3.24, 17.59], [1.48, 5.22, 17.59], [-4.44, 7.76, 17.59], [0.0, 3.24, 18.86], [0.0, 0.0, 19.57], [-0.0, 3.23, 20.87], [-4.36, 6.49, 20.88], [-4.44, 8.44, 20.84], [1.48, 4.52, 20.86], [0.0, 0.0, 22.13], [0.01, 3.2, 22.81], [0.03, 0.02, 23.92], [1.44, 3.26, 24.2], [1.46, 5.25, 24.27], [-4.44, 7.66, 24.38], [-0.0, 3.17, 25.33], [0.01, 6.48, 6.59], [-2.95, 3.24, 8.04], [1.5, 6.49, 7.65], [-1.47, 2.03, 7.72], [-1.47, 4.46, 7.72], [0.0, 6.49, 9.13], [0.0, 9.73, 9.84], [0.01, 6.49, 10.98], [-1.48, 3.24, 11.2], [-1.48, 5.19, 11.09], [1.48, 7.79, 11.09], [-2.96, 3.24, 12.37], [0.0, 6.49, 13.08], [0.0, 9.73, 14.35], [1.48, 6.49, 14.35], [-1.48, 1.97, 14.35], [-1.48, 4.51, 14.35], [0.0, 6.49, 15.62], [0.0, 9.73, 16.32], [0.0, 6.49, 17.59], [-1.48, 3.24, 17.59], [-1.48, 5.22, 17.59], [1.48, 7.76, 17.59], [0.0, 9.73, 18.86], [0.0, 6.49, 19.57], [-2.97, 3.21, 20.9], [1.48, 6.47, 20.66], [-1.48, 1.95, 20.84], [-1.48, 4.51, 20.86], [0.0, 6.48, 22.09], [-0.03, 9.67, 22.83], [-0.04, 6.44, 23.85], [-1.49, 3.18, 24.17], [-1.43, 5.2, 24.29], [1.45, 7.67, 24.28], [-2.94, 3.25, 25.34], [-0.92, 5.32, 43.44], [-2.44, 7.89, 43.62], [-0.28, 3.07, 43.34], [-5.39, 7.23, 43.16], [-0.01, 2.95, 40.99], [-1.5, 5.53, 40.72], [-5.15, 7.12, 40.78], [-1.45, 11.32, 40.53], [-5.0, 7.1, 38.3], [-0.54, 3.12, 38.07], [-2.76, 7.98, 38.06], [-2.0, 5.61, 37.83], [-2.63, 8.01, 35.67], [0.34, 0.79, 35.44], [-1.87, 5.64, 35.44], [0.36, 6.52, 35.2], [-1.75, 5.68, 33.05], [-3.21, 8.18, 32.82], [-0.99, 3.31, 32.81], [-0.23, 0.94, 32.58], [-0.84, 3.24, 30.41], [-2.27, 5.88, 30.18], [-0.14, 0.92, 30.13], [-2.3, 11.63, 29.87], [0.07, 0.77, 27.78], [-1.36, 3.69, 27.58], [-2.29, 11.42, 27.52], [-3.01, 6.27, 26.48], [0.55, 8.56, 43.44], [-3.91, 4.64, 43.62], [1.19, 6.31, 43.34], [-3.91, 10.48, 43.16], [1.46, 6.2, 40.99], [-0.03, 8.77, 40.72], [-3.67, 10.37, 40.78], [-2.93, 8.08, 40.53], [-3.52, 10.34, 38.3], [0.94, 6.36, 38.07], [-1.28, 11.22, 38.06], [-0.52, 8.86, 37.83], [-4.11, 4.77, 35.67], [1.82, 4.03, 35.44], [-0.39, 8.89, 35.44], [-1.11, 3.28, 35.2], [-0.27, 8.92, 33.05], [-1.73, 11.43, 32.82], [0.49, 6.55, 32.81], [1.25, 4.19, 32.58], [0.6, 6.45, 30.42], [-0.88, 9.07, 30.28], [1.37, 4.18, 30.21], [-3.89, 8.37, 29.88], [1.51, 4.2, 27.85], [0.21, 7.04, 27.17], [-3.81, 8.47, 27.49], [-1.65, 9.25, 27.84]], "largest_force_eV_per_A": 0.059}, "run_times": ["structure search with the learned potential PET-MAD and D3 (164 atoms): 453 s on 16 vCPUs (AMD EPYC).", "r²SCAN+rVV10 potentials and edges of a bulk crystal in our DFT code, 2 runs (4 to 6 atoms): 4 s each on 16 vCPUs (AMD EPYC).", "HSE06 band edges of a bulk crystal in our DFT code (6 atoms): 6 s on 16 vCPUs (AMD EPYC).", "HSE06 band edges of a bulk crystal in our DFT code (4 atoms): 22 s on 16 vCPUs (AMD EPYC).", "r²SCAN+rVV10 relaxation of a slab in our DFT code, 3 runs (56 to 164 atoms): 98 to 724 s each on 16 vCPUs (AMD EPYC).", "r²SCAN+rVV10 single point of a slab in our DFT code, 3 runs (56 to 164 atoms): 52 to 288 s each on 16 vCPUs (AMD EPYC)."]}